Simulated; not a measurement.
{"material": "Pnnm RuP₂(010) on R-3m Ba₃P₂O₈(01-15)", "family": "junctions of semiconductors and insulators", "design": {"substrate": "Ba3P2O8", "film": "RuP2", "fit": 1}, "method": "One abrupt interface between two stoichiometric slabs in vacuum, at 0 K, with the film strained to the substrate. Indices are on the axes of each space group's standard setting. Each crystal was relaxed beforehand in r²SCAN+rVV10 in VASP. The learned potential PET-MAD ranked its faces and endings, and with D3 chose the arrangement, and but for magnetic metals and some other magnets set the film's thinning and inner displacements and each slab's far face, which DFT holds as they are. r²SCAN+rVV10 in our DFT code (PAW, 480 eV, dipole correction) relaxed up to 6 Å on each side of the interface, and the same atoms of each slab alone, for up to three pairs of endings. The values are those of the pair with the highest work of separation less the cost of its two cuts, which is the potential's less what the bare slabs gain in DFT. Band edges are those of the unstrained bulk crystals in HSE06, plus any spin–orbit shift from r²SCAN in VASP, lined up by the atoms' potentials in each slab's middle, and followed to the interface along any field there.", "check_against_measurements": {"summary": "The valence offsets were compared with published measurements on 103 pairs, whatever face was measured, and the conduction offsets on 40, many of them derived from measured gaps. They were 0.91 and 0.93 eV off (root mean square). Half of the valence offsets were within 0.38 eV, but 19 missed by over 1 eV, and the worst by 3.9 eV. Sorted afterwards, those with a face that is said to be made neutral by a partly filled plane, or with a warning of a field, did no better than predicting no change, and those with a gap of over 6 eV were about 1.2 eV off. The work and the dipole are unchecked. About a fifth of the library was added after this comparison: most of its magnets, ordered alloys and semimetals, every crystal of over 24 atoms, and those with Pr, Nd or a noble gas.", "properties": {"valence offset": {"bar": "missed, with a mean error in a change of 0.92 eV, against a bar of 0.35 and 1.76 for predicting no change", "least_change_taken_as_resolved": "0.95 eV"}, "conduction offset": {"bar": "missed, with a mean error in a change of 0.70 eV, against a bar of 0.35 and 1.42 for predicting no change", "least_change_taken_as_resolved": "0.95 eV"}}}, "known_limit": "Our DFT code often warns that a k-mesh, which is shifted off Γ, lacks the crystal's symmetry. For 107 bulk crystals with that warning, the HSE06 gaps were within 0.1 eV of VASP's. Its effect on the slabs is untested.", "warnings": ["Nothing tests how far the two crystals would react in time, or whether this interface could be grown. Other faces, endings or oxygen contents can give very different values."], "caution": "Some of these results are doubtful; see the notes after them.", "substrate": {"formula": "Ba3P2O8", "space_group": "R-3m", "lattice_lengths_A": [5.575, 5.575, 20.902], "face": "(01-15)", "cells_in_the_ending": 1, "outer_planes_before_relaxing": "O₃, O at 0.6 Å, Ba₃P₂ at 1.0 Å, O at 1.5 Å", "on_the_relaxed_bare_face": "each element's outermost atom lies at a depth of 0.0 Å for O, 0.9 Å for Ba and 0.9 Å for P", "hse06_gap_eV": 7.06, "r2scan_rvv10_gap_without_spin_orbit_coupling_eV": 5.98, "spin_orbit_coupling_included": true, "bare_ionisation_energy_eV": 7.4, "bare_electron_affinity_eV": 0.34}, "film": {"formula": "RuP2", "space_group": "Pnnm", "lattice_lengths_A": [5.105, 5.891, 2.889], "face": "(010)", "cells_in_the_ending": 1, "outer_planes_before_relaxing": "P, Ru at 0.7 Å, P at 1.5 Å, P at 2.9 Å", "on_the_relaxed_bare_face": "each element's outermost atom lies at a depth of 0.0 Å for P and 0.9 Å for Ru", "note": "The lattice lengths are the unstrained crystal's, and the bare levels the strained film's.", "hse06_gap_eV": 1.05, "r2scan_rvv10_gap_without_spin_orbit_coupling_eV": 0.61, "spin_orbit_coupling_included": true, "bare_ionisation_energy_eV": 6.22, "bare_electron_affinity_eV": 5.18}, "fit": "4 cells of RuP₂(010) on 1 of Ba₃P₂O₈(01-15), with [001] along [2-1-10], in 59.3 Å² and 174 atoms; the film is strained by +4.3% and −3.5% in the plane and −0.6% along its normal", "values": {"valence_offset_eV": 3.58, "conduction_offset_eV": -2.43, "work_of_separation_J_per_m2": 0.78, "shortest_distance_across_A": 1.73, "interface_dipole_eV": 2.41, "alignment": "straddling (type I), with the lower conduction edge in RuP₂ and the higher valence edge in RuP₂"}, "standard_errors": {}, "definitions": {"valence_offset_eV": "The film's valence edge less the substrate's.", "conduction_offset_eV": "The film's conduction edge less the substrate's.", "work_of_separation_J_per_m2": "The energy to part the interface into two relaxed slabs, with the film still strained.", "shortest_distance_across_A": "The shortest distance between an atom of the substrate and one of the film.", "interface_dipole_eV": "How far joining raises the film's levels against the substrate's, from where a common vacuum level puts them."}, "search": ["the learned potential PET-MAD, with D3's dispersion, relaxed 32 placings, and has a work of separation of 1.00 J/m² for this one", "Ba₃P₂O₈ ends, before relaxing and in one cell of its face, in O₃, O at 0.6 Å, Ba₃P₂ at 1.0 Å, O at 1.5 Å", "RuP₂ ends, before relaxing and in one cell of its face, in P, Ru at 0.7 Å, P at 1.5 Å, P at 2.9 Å"], "other_endings": [], "bonding": "shortest distance across 1.73 Å (P–O, the film's atom first); contacts within 1.17 times their covalent radii and 0.7 Å of both atoms' shortest: P–O 1.7 per nm² at 1.73 Å, P–Ba 5.1 per nm² at 3.02–3.32 Å, Ru–Ba 3.4 per nm² at 3.76–3.77 Å", "structure": {"cell_A": [[5.575, 0.0, 0.0], [-2.788, 10.644, 0.0], [0.0, 0.0, 56.0]], "symbols": "O O O O Ba P Ba P Ba O O O O O O O O Ba P Ba P Ba O O O O O O O O Ba P Ba P Ba O O O O O O O O Ba P Ba P Ba O O O O O O O O Ba P Ba P Ba O O O O O O O O Ba P Ba P Ba O O O O P Ru P P Ru P P Ru P P Ru P P Ru P P Ru P P Ru P P Ru P P Ru P P Ru P P Ru P P Ru P P Ru P P Ru P P Ru P P Ru P P Ru P P Ru P P Ru P P Ru P P Ru P P Ru P P Ru P P Ru P P Ru P P Ru P P Ru P P Ru P P Ru P P Ru P P Ru P P Ru P", "substrate_atoms": 78, "positions_from_the_learned_potential_A": [[0.42, 1.7, 7.28], [1.26, 5.2, 7.37], [-1.33, 5.09, 7.51], [2.86, 9.87, 7.9], [0.06, 9.55, 8.42], [-0.0, 5.35, 8.23], [2.61, 3.12, 8.2], [0.13, 0.71, 8.39], [2.8, 7.08, 8.45], [-0.02, 6.86, 8.7], [4.36, 1.03, 9.12], [1.3, 0.86, 9.43], [0.11, 4.44, 9.48], [2.8, 5.55, 10.52], [-1.51, 8.72, 10.54], [1.53, 8.73, 10.51], [2.79, 3.06, 10.99], [-0.02, 2.57, 11.29], [2.8, 8.92, 11.4], [0.0, 6.67, 11.49], [2.79, 4.49, 11.62], [2.78, 0.22, 11.71], [2.78, 10.37, 11.95], [1.53, 4.66, 12.51], [4.05, 4.66, 12.51], [2.79, 7.92, 12.55], [-0.0, 9.11, 13.63], [4.05, 1.72, 13.68], [1.53, 1.72, 13.68], [0.0, 6.66, 14.24], [2.79, 6.19, 14.55], [2.79, 1.93, 14.56], [2.79, 10.34, 14.67], [0.0, 8.11, 14.79], [-0.0, 3.84, 14.8], [2.79, 3.37, 15.11], [-1.26, 8.31, 15.67], [1.26, 8.31, 15.67], [2.79, 0.92, 15.72], [-0.0, 2.12, 16.79], [1.26, 5.37, 16.84], [-1.26, 5.37, 16.84], [2.79, 10.31, 17.4], [0.0, 9.84, 17.71], [0.0, 5.58, 17.72], [2.79, 3.34, 17.83], [-0.0, 1.11, 17.95], [2.79, 7.49, 17.96], [-0.0, 7.02, 18.27], [4.32, 1.32, 18.83], [1.26, 1.32, 18.83], [0.0, 4.57, 18.88], [2.79, 5.77, 19.95], [-1.53, 9.02, 20.0], [1.53, 9.02, 20.0], [2.79, 3.31, 20.6], [0.0, 2.87, 20.82], [2.79, 9.27, 20.85], [-0.0, 6.98, 20.96], [2.79, 4.77, 21.13], [2.79, 0.51, 21.09], [-0.0, 0.09, 21.37], [1.52, 4.97, 22.01], [4.05, 4.96, 22.01], [2.79, 8.32, 22.06], [0.0, 9.52, 23.2], [4.05, 2.02, 23.29], [1.51, 2.03, 23.27], [-0.0, 7.04, 23.72], [2.79, 6.6, 23.94], [2.77, 2.27, 24.1], [2.78, 10.47, 24.05], [-0.0, 8.48, 24.35], [-0.01, 4.19, 24.38], [2.78, 3.66, 24.71], [-1.28, 8.65, 25.2], [1.27, 8.65, 25.21], [2.76, 1.12, 25.26], [-1.42, 9.21, 48.72], [-0.02, 0.32, 47.91], [1.37, 2.14, 47.3], [2.77, 10.15, 45.82], [1.37, 3.04, 45.09], [-0.02, 1.26, 44.37], [-1.42, 9.23, 42.92], [-0.02, 0.38, 42.18], [1.37, 2.18, 41.44], [2.77, 10.16, 39.99], [1.37, 3.04, 39.25], [-0.02, 1.25, 38.52], [-1.42, 9.23, 37.06], [-0.02, 0.38, 36.32], [1.37, 2.18, 35.59], [2.77, 10.16, 34.13], [1.37, 3.04, 33.4], [-0.02, 1.25, 32.66], [-1.41, 9.22, 31.19], [-0.02, 0.35, 30.48], [1.36, 2.16, 29.78], [2.77, 10.11, 28.24], [1.36, 2.99, 27.71], [-0.03, 1.29, 26.87], [4.15, 3.89, 48.72], [2.77, 5.64, 47.91], [-1.42, 7.47, 47.3], [2.77, 4.83, 45.82], [-1.42, 8.36, 45.09], [2.77, 6.58, 44.37], [4.16, 3.91, 42.92], [2.77, 5.7, 42.18], [-1.41, 7.5, 41.44], [2.77, 4.83, 39.99], [-1.42, 8.36, 39.25], [2.76, 6.57, 38.52], [4.16, 3.91, 37.06], [2.77, 5.7, 36.32], [-1.41, 7.5, 35.59], [2.77, 4.83, 34.13], [-1.42, 8.36, 33.4], [2.76, 6.57, 32.66], [4.16, 3.93, 31.23], [2.76, 5.69, 30.51], [-1.41, 7.5, 29.72], [2.77, 4.78, 28.37], [-1.41, 8.26, 27.59], [2.76, 6.45, 26.97], [1.36, 9.21, 48.72], [2.77, 0.32, 47.91], [4.16, 2.14, 47.3], [-0.02, 10.15, 45.82], [4.16, 3.04, 45.09], [2.77, 1.26, 44.37], [1.37, 9.23, 42.92], [2.77, 0.38, 42.18], [4.16, 2.18, 41.44], [-0.02, 10.16, 39.99], [4.16, 3.04, 39.25], [2.76, 1.25, 38.52], [1.37, 9.23, 37.06], [2.77, 0.38, 36.32], [4.16, 2.18, 35.59], [-0.02, 10.16, 34.13], [4.16, 3.04, 33.4], [2.76, 1.25, 32.66], [1.37, 9.22, 31.19], [2.76, 0.38, 30.44], [4.17, 2.16, 29.78], [-0.02, 10.08, 28.21], [4.17, 2.99, 27.71], [2.77, 1.35, 26.96], [1.36, 3.89, 48.72], [-0.02, 5.64, 47.91], [1.37, 7.47, 47.3], [-0.02, 4.83, 45.82], [1.37, 8.36, 45.09], [-0.02, 6.58, 44.37], [1.37, 3.91, 42.92], [-0.02, 5.7, 42.18], [1.37, 7.5, 41.44], [-0.02, 4.83, 39.99], [1.37, 8.36, 39.25], [-0.02, 6.57, 38.52], [1.37, 3.91, 37.06], [-0.02, 5.7, 36.32], [1.37, 7.5, 35.59], [-0.02, 4.83, 34.13], [1.37, 8.36, 33.4], [-0.02, 6.57, 32.66], [1.37, 3.93, 31.23], [-0.02, 5.7, 30.51], [1.37, 7.5, 29.72], [-0.02, 4.8, 28.35], [1.36, 8.26, 27.59], [-0.02, 6.42, 26.89]], "relaxed_positions_A": [[0.42, 1.7, 7.28], [1.26, 5.2, 7.37], [-1.33, 5.09, 7.51], [2.86, 9.87, 7.9], [0.06, 9.55, 8.42], [-0.0, 5.35, 8.23], [2.61, 3.12, 8.2], [0.13, 0.71, 8.39], [2.8, 7.08, 8.45], [-0.02, 6.86, 8.7], [4.36, 1.03, 9.12], [1.3, 0.86, 9.43], [0.11, 4.44, 9.48], [2.8, 5.55, 10.52], [-1.51, 8.72, 10.54], [1.53, 8.73, 10.51], [2.79, 3.06, 10.99], [-0.02, 2.57, 11.29], [2.8, 8.92, 11.4], [0.0, 6.67, 11.49], [2.79, 4.49, 11.62], [2.78, 0.22, 11.71], [2.78, 10.37, 11.95], [1.53, 4.66, 12.51], [4.05, 4.66, 12.51], [2.79, 7.92, 12.55], [0.0, 9.11, 13.63], [4.05, 1.72, 13.68], [1.53, 1.72, 13.68], [0.0, 6.66, 14.24], [2.79, 6.19, 14.55], [2.79, 1.93, 14.56], [2.79, 10.34, 14.67], [0.0, 8.11, 14.79], [0.0, 3.84, 14.8], [2.79, 3.37, 15.11], [-1.26, 8.31, 15.67], [1.26, 8.31, 15.67], [2.79, 0.92, 15.72], [0.0, 2.12, 16.79], [1.26, 5.37, 16.84], [-1.26, 5.37, 16.84], [2.79, 10.31, 17.4], [0.0, 9.84, 17.71], [0.0, 5.58, 17.72], [2.79, 3.34, 17.83], [0.0, 1.11, 17.95], [2.79, 7.49, 17.96], [0.0, 7.02, 18.27], [4.32, 1.32, 18.83], [1.26, 1.32, 18.83], [0.0, 4.57, 18.88], [2.79, 5.77, 19.95], [-1.53, 9.02, 20.0], [1.53, 9.02, 20.0], [2.79, 3.3, 20.57], [-0.0, 2.86, 20.9], [2.79, 9.26, 20.86], [-0.0, 6.99, 21.0], [2.79, 4.76, 21.12], [2.79, 0.5, 21.15], [-0.0, 0.07, 21.39], [1.52, 4.95, 21.99], [4.05, 4.95, 22.0], [2.79, 8.28, 22.04], [-0.0, 9.47, 23.16], [4.05, 1.99, 23.29], [1.51, 1.99, 23.28], [0.0, 7.01, 23.69], [2.79, 6.57, 23.96], [2.78, 2.26, 24.11], [2.78, 10.45, 24.1], [-0.0, 8.44, 24.32], [-0.0, 4.18, 24.46], [2.78, 3.67, 24.69], [-1.28, 8.6, 25.16], [1.27, 8.61, 25.17], [2.77, 1.13, 25.29], [-1.42, 9.2, 48.77], [-0.02, 0.31, 47.96], [1.37, 2.13, 47.35], [2.77, 10.14, 45.87], [1.37, 3.03, 45.14], [-0.02, 1.25, 44.42], [-1.41, 9.22, 42.97], [-0.02, 0.37, 42.23], [1.38, 2.16, 41.5], [2.77, 10.14, 40.04], [1.37, 3.03, 39.3], [-0.02, 1.24, 38.57], [-1.41, 9.22, 37.11], [-0.02, 0.37, 36.38], [1.38, 2.16, 35.64], [2.77, 10.14, 34.18], [1.37, 3.03, 33.45], [-0.02, 1.24, 32.71], [-1.4, 9.23, 31.24], [-0.02, 0.34, 30.52], [1.34, 2.16, 29.84], [2.77, 10.1, 28.29], [1.36, 2.98, 27.75], [-0.02, 1.29, 26.88], [4.15, 3.88, 48.77], [2.77, 5.63, 47.96], [-1.41, 7.46, 47.35], [2.77, 4.82, 45.87], [-1.41, 8.35, 45.14], [2.77, 6.57, 44.42], [4.16, 3.9, 42.97], [2.77, 5.69, 42.23], [-1.41, 7.49, 41.5], [2.77, 4.82, 40.04], [-1.41, 8.35, 39.3], [2.77, 6.56, 38.57], [4.16, 3.9, 37.11], [2.77, 5.69, 36.38], [-1.41, 7.49, 35.64], [2.77, 4.82, 34.18], [-1.41, 8.35, 33.45], [2.77, 6.56, 32.71], [4.17, 3.93, 31.28], [2.77, 5.69, 30.54], [-1.42, 7.5, 29.77], [2.77, 4.79, 28.4], [-1.42, 8.24, 27.64], [2.76, 6.44, 26.98], [1.37, 9.2, 48.77], [2.77, 0.31, 47.96], [4.16, 2.13, 47.35], [-0.02, 10.14, 45.87], [4.16, 3.03, 45.14], [2.77, 1.25, 44.42], [1.37, 9.22, 42.97], [2.77, 0.37, 42.23], [4.16, 2.16, 41.5], [-0.02, 10.14, 40.04], [4.16, 3.03, 39.3], [2.77, 1.24, 38.57], [1.37, 9.22, 37.11], [2.77, 0.37, 36.38], [4.16, 2.16, 35.64], [-0.02, 10.14, 34.18], [4.16, 3.03, 33.45], [2.77, 1.24, 32.71], [1.36, 9.23, 31.24], [2.77, 0.4, 30.47], [4.19, 2.16, 29.84], [-0.02, 10.07, 28.23], [4.17, 2.98, 27.75], [2.77, 1.36, 27.0], [1.37, 3.88, 48.77], [-0.02, 5.63, 47.96], [1.37, 7.46, 47.35], [-0.02, 4.82, 45.87], [1.37, 8.35, 45.14], [-0.02, 6.57, 44.42], [1.37, 3.9, 42.97], [-0.02, 5.69, 42.23], [1.38, 7.49, 41.5], [-0.02, 4.82, 40.04], [1.37, 8.35, 39.3], [-0.02, 6.56, 38.57], [1.37, 3.9, 37.11], [-0.02, 5.69, 36.38], [1.38, 7.49, 35.64], [-0.02, 4.82, 34.18], [1.37, 8.35, 33.45], [-0.02, 6.56, 32.71], [1.37, 3.93, 31.28], [-0.02, 5.71, 30.54], [1.38, 7.5, 29.77], [-0.02, 4.83, 28.38], [1.38, 8.24, 27.64], [-0.02, 6.43, 26.91]], "largest_force_eV_per_A": 0.033}, "notes_on_the_results": {"warnings": ["Alone, the slab of RuP₂ has states deep in its gap, as a face that isn't fully reconstructed does. Its bare levels, the dipole and the work may therefore be far from a real surface's, and so may the line-up where the crystals hardly bond.", "The joined cell has next to no gap in r²SCAN, so the offsets depend on how the states there are filled."]}, "run_times": ["structure search with the learned potential PET-MAD and D3 (174 atoms): 437 s on 16 vCPUs (AMD EPYC).", "r²SCAN+rVV10 potentials and edges of a bulk crystal in our DFT code, 2 runs (6 to 13 atoms): 5 to 6 s each on 16 vCPUs (AMD EPYC).", "HSE06 band edges of a bulk crystal in our DFT code, 2 runs (6 to 13 atoms): 5 to 21 s each on 16 vCPUs (AMD EPYC, Intel Xeon).", "r²SCAN+rVV10 relaxation of a slab in our DFT code, 3 runs (78 to 174 atoms): 85 to 1,165 s each on 16 vCPUs (Intel Xeon).", "r²SCAN+rVV10 single point of a slab in our DFT code, 3 runs (78 to 174 atoms): 58 to 292 s each on 16 vCPUs (Intel Xeon)."]}